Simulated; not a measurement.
{"reaction": "Mo(NH2)2F4 + NH3 → Mo(NH2)3F3 + HF", "what": "Protolysis in the gas: the NH2 of NH3 takes the place of F on Mo, and that leaves with its H.", "about": "One reaction of two uncharged molecules in the gas. The first is a precursor for atomic layer or chemical vapour deposition, a fragment of one or the product of its earlier exchanges, and the other a co-reactant, etchant, by-product or radical that it may meet. Such reactions run where doses overlap, and are only analogues of those on a surface. The reaction was listed by rule, so the same pair may react faster in another way, and its molecules may never have been made. Each is taken as a monomer, though some, such as BH3 and many of Al's, dimerise. Formulas show which atoms are joined, and no multiple bonds.", "method": {"program": "PySCF 2.15.1, in Gaussian basis sets with density fitting. Elements beyond Kr have scalar-relativistic core potentials, and lighter ones no relativity.", "search": "The learned potential OrbMol-v2 searched each molecule's shapes, conformers and spins. It sought the path from random guesses with the bonds half made, and by drawing the free molecules together, and followed each saddle down on both sides. Isomers of one complex are taken to interconvert freely.", "structures": "The lowest few forms of each molecule and the lowest path's saddles were relaxed in ωB97X-D3(BJ), in def2-TZVP with def2-SVP on C and H. So were that path's intermediates, and the reactants' complex and the deepest one where the potential binds them by over 34 kJ/mol, in one whole spin. That functional also gave the harmonic vibrations (by finite differences), the dipoles, the Mayer bond orders and the Hirshfeld charges, whose free atoms are spherical, spin-restricted Hartree–Fock ones.", "energies": "Single points on those structures in def2-TZVPD, with no counterpoise correction. ωB97M-V is the main method, and each molecule has the spin that is lowest in it. Open shells are unrestricted, and so is a singlet saddle, pair's complex or molecule with a partly filled d shell, where ωB97X-D3(BJ) finds that lower. Those states were tested for stability only in that functional, from which the others start. The d⁰ molecules of Cr, Ru and Os were tested too, unless a doubt says otherwise, but are taken as open shells only where all four functionals prefer that by 8 kJ/mol or more, since exact exchange favours it. Other singlet molecules are restricted and untested. r²SCAN has no exact exchange, and usually puts barriers too low. Spin–orbit coupling is left out, but for the levels of free O, OH and halogen atoms, which are from separate first-order PBE0 runs in our DFT code.", "CCSD(T)": "On restricted Hartree–Fock orbitals with a frozen core, in def2-TZVPP, plus MP2's change on going to def2-QZVPP. It isn't extrapolated to a complete basis. Transition metals' outer s and p shells, and the d shells of Ga to Br and In to I, are correlated in these valence bases with no counterpoise correction, which overbinds their saddles and complexes (by up to 26 kJ/mol, or 39%, in a few tests in MP2).", "thermal_terms": "Ideal gases at 1 bar, of rigid rotors with unscaled harmonic vibrations, each in one conformer. The entropy of modes under about 100 cm⁻¹ is damped by Grimme's formula. All the methods share these terms.", "rates": "Transition-state theory from the free reactants over each saddle, with Eckart's tunnelling. That is in series with their meeting, as hard spheres 5 Å across, and with the products' parting, by detailed balance with such a meeting (or for a single product, with its falling apart at kT/h). They're forward rates, in the limit of high pressure, with any complex in a steady state. An error of 10 kJ/mol changes one eightfold at 300 °C. The shared entropies' error can be tenfold too, and isn't in the spread."}, "known_errors": ["Against measurements on small molecules, ωB97M-V missed three of our five marks. Its reaction enthalpies are off by 7 kJ/mol on average (8%) in 27 cases with no transition metal, which passed, and by 20 (24%) in 14 with one, which missed. Its 16 rates of abstraction are off threefold on average, which passed. Its 12 other rates are off twentyfold, and their changes between like cases by 106%, which missed. The worst are its only two of transition metals: Ti(NMe2)4 with NH3 is ten million times too slow, for no known reason, and Fe(CO)4 with H2, which changes spin, 20,000 times too fast. Its 20 activation energies are off by 7 kJ/mol (42%), which missed. In that order CCSD(T), which lacks that Ti case, is off by 6%, 16%, elevenfold, eightfold and 21%. Four more cases have no calculated rate. Nearly all the rates are of silanes and germanes, and none is of Mo, W, Ru, Rh or Ir, nor of an exchange between centres, a silylation, an addition to an oxo or a transfer of O.", "In 47 random cases with a rate, most of them small, a separate search from other random starts gave one over ten times higher in 1 (2%), by 300,000 times, and over ten times lower in 2.", "DFT refines only the potential's lowest saddle for a stage, unless that fails. "], "molecules": {"Mo(NH2)2F4": {"spin": "singlet", "reacting_bonds": ["Mo–F 1.87 Å, order 0.85"], "charges_e": ["Mo +1.01"], "dipole_D": 5.94, "symmetry_number": 1}, "NH3": {"spin": "singlet", "reacting_bonds": ["H–N 1.01 Å, order 1.00"], "dipole_D": 1.7, "symmetry_number": 3}, "Mo(NH2)3F3": {"spin": "singlet", "reacting_bonds": ["Mo–N 1.92 Å, order 1.34"], "charges_e": ["Mo +0.95"], "dipole_D": 7.31, "symmetry_number": 3}, "HF": {"spin": "singlet", "reacting_bonds": ["H–F 0.93 Å, order 0.97"], "dipole_D": 1.9, "symmetry_number": 1}}, "reaction_enthalpy_at_298_K_kJ_mol": {"ωB97M-V": 33.8, "PW6B95-D3(BJ)": 31.0, "PBE0-D3(BJ)": 28.9, "r²SCAN-D4": 43.3, "CCSD(T)": 16.8, "range": "26.5 kJ/mol, 86% of their mean size", "signs": "agree"}, "of_which_zero_point_kJ_mol": -1.2, "reaction_entropy_at_298_K_J_mol_K": -18.1, "ωB97M-V_reaction_free_energy_at_1_bar_kJ_mol": {"100 °C": 40.3, "200 °C": 41.4, "300 °C": 42.4, "400 °C": 43.1}, "paths": [{"whole_spin": "singlet", "tries": 184, "path": "The lowest found. A lower one may exist.", "stages": [{"imaginary_mode_cm-1": "212i", "enthalpy_over_the_free_reactants_at_298_K_kJ_mol": {"ωB97M-V": 47.9, "PW6B95-D3(BJ)": 50.0, "PBE0-D3(BJ)": 44.9, "r²SCAN-D4": 44.7, "CCSD(T)": 47.7, "range": "5.3 kJ/mol, 11% of their mean size", "signs": "agree"}, "of_which_zero_point_kJ_mol": 3.7, "entropy_at_298_K_J_mol_K": -160.5, "parting": ["Mo–F 2.63 Å, order 0.26", "H–N 1.41 Å, order 0.30"], "forming": ["Mo–N 2.10 Å, order 0.89", "H–F 1.05 Å, order 0.66"], "charge_on_the_first_reactants_atoms_e": -0.06, "structure_Å": "Mo 0.00 0.00 0.00; F 1.65 0.70 0.51; F 0.41 0.72 -1.67; F 1.63 -1.70 -1.17; F -0.66 0.24 1.78; N -1.07 -1.41 -0.69; H -1.98 -1.25 -1.10; H -0.67 -2.31 -0.94; N -1.38 1.29 -0.14; H -1.50 1.83 -0.99; H -2.00 1.52 0.63; N 0.83 -1.61 1.05; H 1.47 -1.91 -0.16; H 1.43 -1.25 1.79; H 0.14 -2.22 1.47"}], "lowest_complexes_found": [{"what": "the reactants' complex", "enthalpy_over_the_free_reactants_at_298_K_kJ_mol": {"ωB97M-V": -63.4, "PW6B95-D3(BJ)": -62.6, "PBE0-D3(BJ)": -58.6, "r²SCAN-D4": -60.9, "range": "4.8 kJ/mol, 8% of their mean size", "signs": "agree"}, "entropy_at_298_K_J_mol_K": -157.0, "parting": ["Mo–F 1.94 Å, order 0.75", "H–N 1.01 Å, order 0.96"], "forming": ["Mo–N 2.29 Å, order 0.51", "H–F 2.19 Å, order 0.00"], "charge_on_the_first_reactants_atoms_e": -0.23}]}], "rates": {"°C": [100, 200, 300, 400], "log10_rate_constant_cm3_per_molecule_and_s": {"ωB97M-V": [-21.5, -19.9, -18.8, -18.0], "PW6B95-D3(BJ)": [-21.8, -20.1, -19.0, -18.1], "PBE0-D3(BJ)": [-21.1, -19.5, -18.5, -17.7], "r²SCAN-D4": [-21.0, -19.5, -18.5, -17.7], "CCSD(T)": [-21.4, -19.8, -18.7, -18.0], "range": [0.8, 0.6, 0.5, 0.4]}, "ωB97M-V_log10_chance_per_collision": [-12.2, -10.7, -9.6, -8.8], "ωB97M-V_limited_at_300_°C_by": "a saddle", "ωB97M-V_tunnelling_factor_at_the_highest_saddle": [1.0, 1.0, 1.0, 1.0]}, "run_times": ["search over shapes, conformers and spins, with the learned potential OrbMol-v2, 4 runs (2 to 13 atoms): 12 to 52 s each on 4 vCPUs (AMD EPYC).", "ωB97X-D3(BJ) relaxations and vibrations, and single points in four functionals, in PySCF, 2 runs (11 to 13 atoms): 773 to 1,364 s each on 8 vCPUs (AMD EPYC, Intel Xeon).", "ωB97X-D3(BJ) relaxations and vibrations, and single points in four functionals, in PySCF, 2 runs (2 to 4 atoms): 10 to 16 s each on 4 vCPUs (AMD EPYC).", "search for a reaction's path, with the learned potential OrbMol-v2, 2 runs (15 atoms): 374 to 482 s each on 16 vCPUs (AMD EPYC, Intel Xeon).", "ωB97X-D3(BJ) saddle search and vibrations, and single points in four functionals, in PySCF (15 atoms): 1,068 s on 8 vCPUs (AMD EPYC).", "ωB97X-D3(BJ) relaxation of a complex, its vibrations, and single points in four functionals, in PySCF (15 atoms): 1,186 s on 8 vCPUs (AMD EPYC).", "CCSD(T) in a triple-zeta basis, and MP2 in that and a quadruple-zeta one, in PySCF (15 atoms): 4,591 s on 32 vCPUs (AMD EPYC).", "CCSD(T) in a triple-zeta basis, and MP2 in that and a quadruple-zeta one, in PySCF, 2 runs (11 to 13 atoms): 1,317 to 4,190 s each on 16 vCPUs (AMD EPYC).", "CCSD(T) in a triple-zeta basis, and MP2 in that and a quadruple-zeta one, in PySCF, 2 runs (2 to 4 atoms): 4 to 8 s each on 4 vCPUs (AMD EPYC)."]}